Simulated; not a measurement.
{"series": "Pairs of Fe on a site of Ga with a defect on a site of O in β-Ga2O3, at the charge +2", "what_changes": "the partner", "about": "These values are gathered from the members' own records, and the series may have further members that aren't given here. A pair of members is compared in the methods that have both. The methods disagree on it if two put it in opposite orders, each by more than any stated margin, and it's otherwise too close to tell if one is within that margin. Signs are counted likewise. A percentage is null where the mean size is within the margin. Agreement between methods doesn't show that they're right.", "quantities": [{"quantity": "the relaxation volume with the Fermi level tied to the conduction band's edge, in Å³", "methods_and_checks": ["Plane-wave PAW DFT, from supercells' stresses, with each method on its own lattice. Against measurements, and as a share of their mean size, HSE06 missed the volumes of 12 dopants in Si, Ge, GaAs and diamond by 20% on average, the pressure shifts of 16 levels in Si, Ge, GaAs and InP by 19%, and the traceless dipoles of 6 defects in Si and diamond by 26%, with every clear sign right. Most of those levels' shifts are largely the band's own. No other host was checked, and so no oxide or nitride."], "members": [{"member": "F on a site of O", "note": "In the search this pair lay above its separated parts at every Fermi level, so it isn't bound, and would last only while they can't move.", "HSE06": 15.7, "DD-r²SCAN": 15.3, "r²SCAN": 14.9}, {"member": "S on a site of O", "HSE06": 27.0, "DD-r²SCAN": 26.5, "r²SCAN": 26.1}], "agreement": {"margin": 0.7, "all methods": {"on_each_member's_sign": {"agree": 2, "disagree": 0}, "on_each_pair's_order": {"agree": 1, "disagree": 0}}, "DD-r²SCAN against HSE06": {"on_each_member's_sign": {"agree": 2, "disagree": 0}, "on_each_pair's_order": {"agree": 1, "disagree": 0}, "mean_difference": -0.45, "mean_absolute_difference_as_percent_of_the_mean_size": 2.1, "mean_absolute_difference_in_changes_between_members_as_percent_of_their_mean_size": 0.9}, "r²SCAN against HSE06": {"on_each_member's_sign": {"agree": 2, "disagree": 0}, "on_each_pair's_order": {"agree": 1, "disagree": 0}, "mean_difference": -0.85, "mean_absolute_difference_as_percent_of_the_mean_size": 4.0, "mean_absolute_difference_in_changes_between_members_as_percent_of_their_mean_size": 0.9}}}]}